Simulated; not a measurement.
{"property": "segregation of a dopant, solute or vacancy to a planar fault", "host": "ZnO", "host_structure": "wurtzite", "fault": "I1 stacking fault on (0 0 0 1)", "guest": "Br on a site of O, at a charge of +1", "series": ["Guests on sites of O at the I1 stacking fault on (0 0 0 1) in wurtzite ZnO"], "definition": "A segregation energy is that of the cell with the guest at a site, less that with it at the reference, 11.4 Å from the fault's middle. A negative one means that the fault binds the guest. The cell has a uniform background of opposite charge, and no free carriers. The record is for this charge alone, which needn't be the stable one. The fault is polar: in r²SCAN an electron's potential energy steps by −0.082 eV across it, as the height rises towards the cation face. So a positive guest lies 0.082 eV higher anywhere above the fault, until free carriers screen the step. Its energies are shifted to count from the crystal on the other side, with the repeated cell's own field taken out. Every method takes r²SCAN's step, so they agree more than they otherwise would.", "method": "r²SCAN, with plane waves and PAW, in a fixed periodic cell of 216 sites, in which the faults lie 23 Å apart and the guest 11.2 Å from its images. The learned potential PET-MAD, which knows no charge, relaxed 24 starts, with the guest or its neighbours pushed off each site. r²SCAN relaxed every atom, from each ideal site, shaken and without symmetry. The plane waves faded out smoothly about a cutoff of 540 eV, with Gaussian smearing of 0.01 eV, and energies are taken to zero width. The k-mesh was 2×2×1, shifted off Γ. The DFT code's search for lower electronic states ran on each final structure, and included magnetic ones. HSE06 and PBEsol repeated the main sites as single points on r²SCAN's structures, at 510 and 510 eV. The structures were scaled by 0.999 for PBEsol, which brings the pure host to that functional's own volume. There is no spin–orbit coupling, and no vibration or temperature. Neighbours are listed out to 2.40 Å, or to 1.22 times the nearest one's distance if that is more.", "known_errors": "No segregation energy has been checked against a measurement. Wider or longer cells moved ten guests' energies by 0.003 eV (3%) on average, and at most by 0.019. A search with about three times the starts, and harder shakes, changed one of 32 cases drawn at random by over 0.01 eV: an interstitial H, by 0.08. None of those guests had a lone pair.", "segregation_energy_on_the_site_nearest_the_fault's_middle_eV": {"r2SCAN": 0.007, "HSE06": -0.011, "PBEsol": 0.019}, "agreement": "The methods disagree on the sign. They span 0.03, or 243% of their mean size.", "lowest_site_near_the_fault": {"height_ang": -1.62, "segregation_energy_eV": {"r2SCAN": -0.04, "HSE06": -0.046, "PBEsol": -0.03}}, "sites": [{"height_ang": 0.99, "segregation_energy_eV": {"r2SCAN": 0.007, "HSE06": -0.011, "PBEsol": 0.019}, "r2SCAN": {"without_the_guest": {"stacking": "cubic", "neighbours_ang": "3 Zn at 1.971, 1 Zn at 1.983", "bader_charge_e": -1.29}, "neighbours_ang": "3 Zn at 2.458, 1 Zn at 2.521", "move_off_the_site_ang": 0.09, "bader_charge_e": -0.56, "gap_on_a_mesh_that_misses_the_band_edges_eV": 1.75}}, {"height_ang": -1.62, "segregation_energy_eV": {"r2SCAN": -0.04, "HSE06": -0.046, "PBEsol": -0.03}, "r2SCAN": {"without_the_guest": {"stacking": "hexagonal", "neighbours_ang": "3 Zn at 1.971, 1 Zn at 1.978", "bader_charge_e": -1.29}, "neighbours_ang": "3 Zn at 2.456, 1 Zn at 2.519", "move_off_the_site_ang": 0.05, "bader_charge_e": -0.55, "gap_on_a_mesh_that_misses_the_band_edges_eV": 1.75}}, {"height_ang": 3.6, "segregation_energy_eV": {"r2SCAN": 0.123}, "r2SCAN": {"without_the_guest": {"stacking": "hexagonal", "neighbours_ang": "3 Zn at 1.971, 1 Zn at 1.978", "bader_charge_e": -1.29}, "neighbours_ang": "3 Zn at 2.460, 1 Zn at 2.481", "move_off_the_site_ang": 0.04, "bader_charge_e": -0.56, "gap_on_a_mesh_that_misses_the_band_edges_eV": 1.72}}, {"height_ang": -4.23, "segregation_energy_eV": {"r2SCAN": 0.001}, "r2SCAN": {"without_the_guest": {"stacking": "hexagonal", "neighbours_ang": "3 Zn at 1.971, 1 Zn at 1.978", "bader_charge_e": -1.29}, "neighbours_ang": "3 Zn at 2.458, 1 Zn at 2.515", "move_off_the_site_ang": 0.08, "bader_charge_e": -0.56, "gap_on_a_mesh_that_misses_the_band_edges_eV": 1.77}}, {"height_ang": -9.44, "segregation_energy_eV": {"r2SCAN": 0.0}, "r2SCAN": {"without_the_guest": {"stacking": "hexagonal", "neighbours_ang": "3 Zn at 1.971, 1 Zn at 1.978", "bader_charge_e": -1.29}, "neighbours_ang": "3 Zn at 2.458, 1 Zn at 2.515", "move_off_the_site_ang": 0.08, "bader_charge_e": -0.56, "gap_on_a_mesh_that_misses_the_band_edges_eV": 1.81}}, {"height_ang": 11.42, "role": "the reference", "stands_at_eV": 0.082, "r2SCAN": {"without_the_guest": {"stacking": "hexagonal", "neighbours_ang": "3 Zn at 1.971, 1 Zn at 1.978", "bader_charge_e": -1.29}, "neighbours_ang": "3 Zn at 2.458, 1 Zn at 2.516", "move_off_the_site_ang": 0.08, "bader_charge_e": -0.56, "gap_on_a_mesh_that_misses_the_band_edges_eV": 1.8}}], "clean_fault_r2SCAN": {"energy_mJ_per_m2": 34.0, "expansion_along_the_normal_ang": 0.012, "volume_for_each_site_ang3": 11.82}, "perfect_crystal_r2SCAN": {"space_group": "P6_3mc (186)", "unstrained_cell_to_which_the_indices_refer": {"a_ang": 3.236, "b_ang": 3.236, "c_ang": 5.212, "alpha": 90.0, "beta": 90.0, "gamma": 120.0}, "bulk_modulus_at_fixed_shape_and_sites_GPa": 150, "unstrained_gap_eV": 1.26}, "structures_r2SCAN": {"about": "The atoms are those nearest the guest, in Å from it, with z along the fault's normal.", "cell_ang": [[9.707, -5.604, 0.0], [0.0, 11.208, 0.0], [-1.618, 0.934, 23.465]], "at_a_height_of_0.99_ang": ["Br 0.000 0.000 0.000", "Zn 0.000 -2.299 0.870", "Zn 1.991 1.150 0.870", "Zn -1.991 1.150 0.869", "Zn 0.000 0.000 -2.521", "O 1.672 -0.965 -2.622", "O -1.672 -0.965 -2.623", "O 0.000 1.931 -2.623", "Zn -0.001 0.000 3.312", "O 1.655 2.871 0.077", "O 3.314 -0.002 0.077", "O -1.659 -2.868 0.077", "O 1.659 -2.869 0.077", "O -3.314 -0.002 0.076", "O -1.655 2.871 0.076", "O -1.654 0.955 2.759", "O 0.000 -1.909 2.760", "O 1.653 0.955 2.760"], "at_the_reference": ["Br 0.000 0.000 0.000", "Zn -1.991 1.149 0.871", "Zn 0.000 -2.298 0.872", "Zn 1.990 1.149 0.872", "Zn 0.000 0.001 -2.516", "O 0.000 -1.927 -2.634", "O 1.670 0.965 -2.633", "O -1.670 0.965 -2.634", "Zn -0.001 0.000 3.309", "O 1.661 2.865 0.065", "O 3.311 0.007 0.065", "O -1.650 -2.871 0.065", "O 1.650 -2.871 0.065", "O -3.312 0.007 0.065", "O -1.662 2.865 0.065", "O -1.653 0.954 2.756", "O 1.652 0.954 2.757", "O 0.000 -1.909 2.757"]}, "run_times": ["r²SCAN relaxation of the perfect crystal, in the DFT code (4 atoms): 13 s on 8 vCPUs (AMD EPYC).", "r²SCAN relaxation of a fault, with single points of it and of the perfect crystal, in the DFT code, 2 runs (18 to 38 atoms): 54 to 110 s each on 16 vCPUs (AMD EPYC).", "a search of a guest's sites and forms on the learned potential PET-MAD (216 atoms): 277 s on 16 vCPUs (AMD EPYC).", "r²SCAN runs of the wide cell without a guest, in the DFT code, 2 runs (216 atoms): 31 to 176 s each on 16 vCPUs (AMD EPYC, Intel Xeon).", "r²SCAN relaxation and single point of a guest at one site, in the DFT code, 6 runs (216 atoms): 385 to 929 s each on 16 vCPUs (AMD EPYC, Intel Xeon).", "HSE06 single points on r²SCAN's structures, in the DFT code (216 atoms): 71 s on one H100.", "PBEsol search for the perfect crystal's volume, in the DFT code (4 atoms): 4 s on 8 vCPUs (AMD EPYC).", "PBEsol single points on r²SCAN's structures, in the DFT code, 3 runs (216 atoms): 263 to 322 s each on 16 vCPUs (Intel Xeon 6975P-C)."]}